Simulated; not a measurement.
{"material": "Pm-3n W(110) on I-42d AgAlTe₂(110)", "family": "metals on semiconductors and insulators", "design": {"substrate": "AgAlTe2", "film": "W Pm-3n", "fit": 1}, "method": "One abrupt interface between two stoichiometric slabs in vacuum, at 0 K, with the film strained to the substrate. Indices are on the axes of each space group's standard setting. Each crystal was relaxed beforehand in r²SCAN+rVV10 in VASP. The learned potential PET-MAD ranked its faces and endings, and with D3 chose the arrangement, and but for magnetic metals and some other magnets set the film's thinning and inner displacements and each slab's far face, which DFT holds as they are. r²SCAN+rVV10 in our DFT code (PAW, 480 eV, dipole correction) relaxed up to 6 Å on each side of the interface, and the same atoms of each slab alone, for up to three pairs of endings. The values are those of the pair with the highest work of separation less the cost of its two cuts, which is the potential's less what the bare slabs gain in DFT. Band edges are those of the unstrained bulk crystals in HSE06, plus any spin–orbit shift from r²SCAN in VASP, lined up by the atoms' potentials in each slab's middle, and followed to the interface along any field there.", "check_against_measurements": {"summary": "The barriers were compared with published measurements on 249 pairs, whatever face was measured and with a pair's two barriers related by its measured gap, and were 0.45 eV off for electrons and 0.53 for holes (root mean square), with the largest misses on wide gaps. Their differences between two substrates under one metal beat predicting none, though for electrons only narrowly without the gaps of over 5 eV, but those between two metals on one substrate didn't: they were 0.44 eV off against 0.38, though 70% of those measured at 0.2 eV or more had the right sign. The works were compared with those of 62 pairs, mostly from liquid drops on ceramics or glass and then raised by 28% (the median by which the solid metals' calculated surface energies exceed their liquids' measured surface tensions), and were 0.76 J/m² too high on average, most of all on nitrides, SiC and diamond, and their differences were worse than predicting none (1.04 against 0.54 J/m²). The dipole is unchecked. Where two metals' barriers were calculated to differ by 0.65 eV or more, the measured difference was typically a third of that, so a ranking of metals is the calculation's, and may not hold in real contacts. The 25 electron barriers that were calculated at 0.6 eV or less, with 1.5 eV or more for holes, were 0.5 eV too low on average. About a fifth of the library was added after this comparison: most of its magnets, ordered alloys and semimetals, every crystal of over 24 atoms, and those with Pr, Nd or a noble gas. Eleven electron barriers with those metals, seven of them Cr's, were then 0.77 eV off, or 0.43 without Cr on BN, which was 2.2 eV too low. Three more were stopped unfinished.", "properties": {"electron barrier": {"bar": "missed, with an error in a change of substrate of 0.63 eV, against a bar of 0.40 and 1.31 for predicting no change", "least_change_taken_as_resolved": "0.65 eV"}, "hole barrier": {"bar": "missed, with an error in a change of substrate of 0.80 eV, against a bar of 0.40 and 1.71 for predicting no change", "least_change_taken_as_resolved": "0.8 eV"}}, "failed": {"a barrier's change between two metals on one substrate": "an error of 0.44 eV, against a bar of 0.40 and 0.38 for predicting no change", "work of separation": "an error in a change of 1.04 J/m², against a bar of 0.45 and 0.54 for predicting no change"}}, "known_limit": "Against measurements of liquid metals on crystals with a gap, this method's works of separation did worse than predicting no change. They are those of ideal, clean faces, and can be many times the measured ones, above all on diamond, SiC and nitrides. Our DFT code often warns that a k-mesh, which is shifted off Γ, lacks the crystal's symmetry. For 107 bulk crystals with that warning, the HSE06 gaps were within 0.1 eV of VASP's. Its effect on the slabs is untested.", "warnings": ["Nothing tests how far the two crystals would react in time, or whether this interface could be grown. Other faces, endings or oxygen contents can give very different values."], "caution": "Some of these results are doubtful; see the notes after them.", "substrate": {"formula": "AgAlTe2", "space_group": "I-42d", "lattice_lengths_A": [6.338, 6.338, 12.03], "face": "(110)", "cells_in_the_ending": 1, "outer_planes_before_relaxing": "AgAlTe₂, AgAlTe₂ at 2.3 Å", "on_the_relaxed_bare_face": "each element's outermost atom lies at a depth of 0.0 Å for Te, 1.2 Å for Al and 1.3 Å for Ag", "hse06_gap_eV": 1.96, "r2scan_rvv10_gap_without_spin_orbit_coupling_eV": 1.71, "spin_orbit_coupling_included": true, "bare_ionisation_energy_eV": 5.51, "bare_electron_affinity_eV": 3.55}, "film": {"formula": "W", "space_group": "Pm-3n", "lattice_lengths_A": [5.037, 5.037, 5.037], "face": "(110)", "cells_in_the_ending": 1, "outer_planes_before_relaxing": "W₂, W₂ at 0.9 Å, W₂ at 1.8 Å, W₂ at 2.7 Å", "note": "The lattice lengths are the unstrained crystal's, and the bare levels the strained film's.", "bare_work_function_eV": 4.84}, "fit": "3 cells of W(110) on 2 of AgAlTe₂(110), with [1-11] along [1-10], in 107.8 Å² and 168 atoms; the film is strained by +2.7% and −2.5% in the plane and +0.0% along its normal", "values": {"electron_barrier_eV": 1.26, "hole_barrier_eV": 0.7, "work_of_separation_J_per_m2": 2.33, "shortest_distance_across_A": 2.6, "interface_dipole_eV": 0.03}, "standard_errors": {"work_of_separation_J_per_m2": 0.07, "electron_barrier_eV": 0.11, "hole_barrier_eV": 0.11, "interface_dipole_eV": 0.46}, "definitions": {"electron_barrier_eV": "The substrate's conduction edge less the Fermi level.", "hole_barrier_eV": "The Fermi level less the substrate's valence edge.", "work_of_separation_J_per_m2": "The energy to part the interface into two relaxed slabs, with the film still strained.", "shortest_distance_across_A": "The shortest distance between an atom of the substrate and one of the film.", "interface_dipole_eV": "How far joining raises the film's levels against the substrate's, from where a common vacuum level puts them.", "standard_errors": "Rough allowances for tied endings, a field in a slab, charge in r²SCAN's bands or a semimetal's gap on the k-mesh. They aren't statistical, and leave out the method's own error."}, "search": ["the learned potential PET-MAD, with D3's dispersion, relaxed 48 placings of 2 pairs of endings, and has a work of separation of 2.37 J/m² for this one", "AgAlTe₂ ends, before relaxing and in one cell of its face, in AgAlTe₂, AgAlTe₂ at 2.3 Å", "W ends, before relaxing and in one cell of its face, in W₂, W₂ at 0.9 Å, W₂ at 1.8 Å, W₂ at 2.7 Å"], "other_endings": ["in the same DFT with W ending in W, W₂ at 0.9 Å, W₂ at 1.8 Å, W₂ at 2.7 Å (the cut goes through a plane of W₂, and leaves it partly filled, with W), which ranks 0.01 J/m² behind: electron barrier 1.49 eV, hole barrier 0.47 eV, dipole −0.89 eV and work of separation 2.47 J/m², with a bare work function of 4.16 eV for W and W–Al nearest across (its joined cell's furthest atom, of Al, moved 4.69 Å; less sure, for a rearranged joined cell and the start of a reaction or of mixing)", "another pair of endings ties with the first, in this ranking or in the potential's alone, so its values could have come first"], "bonding": "shortest distance across 2.60 Å (W–Al, the film's atom first); contacts within 1.17 times their covalent radii and 0.7 Å of both atoms' shortest: W–Al 11.1 per nm² at 2.60–3.29 Å, W–Te 13.0 per nm² at 2.71–2.98 Å, W–Ag 5.6 per nm² at 2.79–2.99 Å", "structure": {"cell_A": [[5.355, 7.187, 0.0], [-9.647, 7.187, 0.0], [0.0, 0.0, 46.08]], "symbols": "Te Ag Al Te Te Ag Al Te Te Ag Al Te Te Ag Al Te Te Ag Al Te Te Ag Al Te Te Ag Al Te Te Ag Al Te Te Ag Al Te Te Ag Al Te Te Ag Al Te Te Ag Al Te Te Ag Al Te Te Ag Al Te Te Ag Al Te Te Ag Al Te Te Ag Al Te Te Ag Al Te W W W W W W W W W W W W W W W W W W W W W W W W W W W W W W W W W W W W W W W W W W W W W W W W W W W W W W W W W W W W W W W W W W W W W W W W W W W W W W W W W W W W W W W W W W W W W W W W", "substrate_atoms": 72, "positions_from_the_learned_potential_A": [[0.2, 2.84, 6.55], [-0.34, 0.5, 7.82], [2.14, 3.8, 7.81], [2.62, 6.29, 7.2], [-5.67, 9.89, 9.29], [-0.66, 3.46, 9.1], [-5.91, 7.27, 9.37], [-0.85, 6.29, 9.52], [2.86, 6.36, 11.51], [-6.97, 10.78, 11.6], [0.0, 0.0, 11.6], [0.08, 2.62, 11.69], [-0.99, 6.22, 13.75], [-5.9, 7.19, 13.84], [-1.07, 3.59, 13.84], [-5.71, 9.96, 13.93], [0.19, 2.77, 15.99], [0.0, 0.0, 16.08], [-6.97, 10.78, 16.08], [2.76, 6.22, 16.17], [-5.82, 9.81, 18.23], [-1.07, 3.59, 18.32], [-5.9, 7.19, 18.32], [-0.89, 6.36, 18.41], [2.85, 6.34, 20.49], [2.43, 3.5, 20.51], [-0.1, 0.26, 20.39], [-0.18, 2.76, 20.83], [-0.98, 6.48, 22.74], [-5.76, 7.37, 22.74], [-1.54, 4.38, 24.34], [-5.71, 10.14, 22.94], [0.68, 2.32, 24.47], [-4.61, 12.66, 24.5], [-6.21, 10.59, 25.66], [2.48, 6.88, 25.43], [-1.94, 10.03, 6.55], [-2.49, 7.69, 7.82], [-0.0, 10.99, 7.81], [-4.88, 6.29, 7.2], [-3.52, 2.7, 9.29], [-2.8, 10.65, 9.1], [1.59, 7.27, 9.37], [-8.35, 6.29, 9.52], [-4.64, 6.36, 11.51], [0.53, 10.78, 11.6], [-2.15, 7.19, 11.6], [-2.07, 9.81, 11.69], [-3.14, 13.4, 13.75], [1.6, 7.19, 13.84], [-3.22, 10.78, 13.84], [-3.56, 2.77, 13.93], [-1.96, 9.96, 15.99], [-2.15, 7.19, 16.08], [0.53, 10.78, 16.08], [-4.74, 6.22, 16.17], [1.68, 9.81, 18.23], [-3.22, 10.78, 18.32], [1.6, 7.19, 18.32], [-8.39, 6.36, 18.41], [-4.59, 6.35, 20.48], [-4.61, 3.55, 20.72], [-2.12, 7.2, 20.52], [-1.91, 9.81, 20.53], [-8.43, 6.32, 22.41], [1.63, 7.56, 22.64], [-3.27, 10.9, 22.44], [-3.52, 3.07, 23.25], [-1.64, 10.36, 24.5], [-2.99, 7.4, 24.45], [-4.22, 3.92, 25.75], [-5.84, 6.66, 25.49], [1.61, 8.53, 39.53], [-4.48, 3.73, 39.49], [-1.51, 3.47, 38.82], [0.79, 1.59, 38.82], [3.7, 7.94, 38.04], [-0.5, 9.1, 38.04], [-3.23, 2.84, 37.06], [1.07, 7.02, 37.06], [-0.36, 2.53, 36.18], [-1.08, 4.93, 36.19], [0.38, 9.43, 35.31], [2.81, 7.62, 35.31], [0.26, 6.73, 34.41], [-2.42, 3.14, 34.41], [0.13, 4.03, 33.52], [-0.86, 1.05, 33.52], [1.6, 8.53, 32.62], [-4.48, 3.73, 32.65], [-1.58, 3.44, 31.74], [0.85, 1.63, 31.74], [3.65, 7.93, 30.86], [-0.46, 9.13, 30.84], [-3.27, 2.82, 29.96], [1.08, 7.04, 29.95], [-0.34, 2.54, 29.1], [-1.05, 4.95, 29.15], [0.37, 9.47, 28.14], [2.8, 7.62, 28.22], [0.31, 6.77, 27.24], [-2.33, 3.06, 27.33], [-0.06, 4.01, 26.55], [-0.65, 1.09, 26.54], [-5.18, 6.13, 39.53], [-5.91, 8.52, 39.49], [-2.94, 8.26, 38.82], [-0.64, 6.38, 38.82], [-3.08, 5.55, 38.04], [-7.28, 6.7, 38.04], [-4.66, 7.64, 37.06], [-5.72, 4.62, 37.06], [-1.79, 7.33, 36.18], [-2.51, 9.72, 36.19], [-6.4, 7.03, 35.31], [-3.97, 5.22, 35.31], [-1.17, 11.52, 34.41], [-3.85, 7.93, 34.41], [-1.3, 8.82, 33.52], [-2.29, 5.84, 33.52], [-5.18, 6.13, 32.62], [-5.91, 8.52, 32.65], [-3.01, 8.23, 31.74], [-0.58, 6.42, 31.74], [-3.15, 5.52, 30.85], [-7.24, 6.73, 30.86], [-4.67, 7.63, 29.95], [-5.71, 4.63, 29.92], [-1.81, 7.34, 29.11], [-2.5, 9.73, 29.09], [-6.43, 7.03, 28.27], [-3.93, 5.24, 28.22], [-1.12, 11.59, 27.09], [-3.98, 7.92, 27.18], [-1.57, 8.64, 26.62], [-2.05, 5.85, 26.61], [-6.61, 10.93, 39.53], [2.31, 6.13, 39.49], [-4.37, 13.06, 38.82], [-2.07, 11.17, 38.82], [-4.51, 10.34, 38.04], [0.93, 4.31, 38.04], [3.56, 5.24, 37.06], [-7.15, 9.41, 37.06], [-3.22, 12.12, 36.18], [-9.3, 7.33, 36.19], [1.81, 4.64, 35.31], [-5.4, 10.02, 35.31], [-7.96, 9.12, 34.41], [-5.28, 12.72, 34.41], [-8.09, 6.42, 33.52], [-3.72, 10.63, 33.52], [-6.62, 10.92, 32.62], [2.31, 6.13, 32.65], [-4.44, 13.03, 31.74], [-2.02, 11.21, 31.74], [-4.56, 10.32, 30.85], [0.99, 4.34, 30.85], [3.53, 5.23, 29.96], [-7.13, 9.42, 29.95], [-3.23, 12.11, 29.1], [-9.32, 7.32, 29.11], [1.81, 4.6, 28.2], [-5.38, 10.02, 28.22], [-7.84, 9.16, 27.17], [-5.4, 12.68, 27.2], [-8.39, 6.44, 26.67], [-3.53, 10.76, 26.56]], "relaxed_positions_A": [[0.2, 2.84, 6.55], [-0.34, 0.5, 7.82], [2.14, 3.8, 7.81], [2.62, 6.29, 7.2], [-5.67, 9.89, 9.29], [-0.66, 3.46, 9.1], [-5.91, 7.27, 9.37], [-0.85, 6.29, 9.52], [2.86, 6.36, 11.51], [-6.97, 10.78, 11.6], [0.0, 0.0, 11.6], [0.08, 2.62, 11.69], [-0.99, 6.22, 13.75], [-5.9, 7.19, 13.84], [-1.07, 3.59, 13.84], [-5.71, 9.96, 13.93], [0.19, 2.77, 15.99], [0.0, 0.0, 16.08], [-6.97, 10.78, 16.08], [2.76, 6.22, 16.17], [-5.82, 9.81, 18.23], [-1.07, 3.59, 18.32], [-5.9, 7.19, 18.32], [-0.89, 6.36, 18.41], [2.85, 6.36, 20.5], [2.39, 3.52, 20.46], [-0.08, 0.27, 20.41], [-0.2, 2.77, 20.84], [-0.9, 6.54, 22.68], [-5.74, 7.34, 22.77], [-1.49, 4.52, 24.33], [-5.79, 10.1, 22.94], [0.7, 2.26, 24.56], [-4.59, 12.66, 24.56], [-6.21, 10.58, 25.7], [2.51, 6.96, 25.44], [-1.94, 10.03, 6.55], [-2.49, 7.69, 7.82], [-0.0, 10.99, 7.81], [-4.88, 6.29, 7.2], [-3.52, 2.7, 9.29], [-2.8, 10.65, 9.1], [1.59, 7.27, 9.37], [-8.35, 6.29, 9.52], [-4.64, 6.36, 11.51], [0.53, 10.78, 11.6], [-2.15, 7.19, 11.6], [-2.07, 9.81, 11.69], [-3.14, 13.4, 13.75], [1.6, 7.19, 13.84], [-3.22, 10.78, 13.84], [-3.56, 2.77, 13.93], [-1.96, 9.96, 15.99], [-2.15, 7.19, 16.08], [0.53, 10.78, 16.08], [-4.74, 6.22, 16.17], [1.68, 9.81, 18.23], [-3.22, 10.78, 18.32], [1.6, 7.19, 18.32], [-8.39, 6.36, 18.41], [-4.61, 6.33, 20.48], [-4.65, 3.51, 20.71], [-2.15, 7.21, 20.51], [-1.95, 9.82, 20.54], [-8.43, 6.29, 22.44], [1.63, 7.8, 22.53], [-3.36, 10.88, 22.44], [-3.53, 3.25, 23.29], [-1.71, 10.34, 24.52], [-2.9, 7.39, 24.47], [-4.31, 3.7, 25.82], [-5.73, 6.54, 25.54], [1.62, 8.5, 39.58], [-4.47, 3.7, 39.53], [-1.5, 3.44, 38.87], [0.8, 1.55, 38.87], [3.71, 7.91, 38.09], [-0.49, 9.07, 38.09], [-3.22, 2.81, 37.11], [1.08, 6.98, 37.11], [-0.35, 2.5, 36.23], [-1.07, 4.9, 36.24], [0.39, 9.39, 35.36], [2.82, 7.59, 35.36], [0.27, 6.7, 34.46], [-2.41, 3.1, 34.46], [0.14, 3.99, 33.57], [-0.85, 1.01, 33.57], [1.61, 8.49, 32.66], [-4.47, 3.7, 32.69], [-1.57, 3.41, 31.79], [0.86, 1.6, 31.79], [3.66, 7.9, 30.91], [-0.44, 9.09, 30.89], [-3.26, 2.8, 29.99], [1.1, 7.01, 30.0], [-0.34, 2.5, 29.14], [-1.05, 4.91, 29.2], [0.39, 9.43, 28.19], [2.79, 7.61, 28.27], [0.35, 6.74, 27.26], [-2.31, 3.1, 27.38], [-0.06, 4.03, 26.53], [-0.65, 1.12, 26.62], [-5.17, 6.1, 39.58], [-5.9, 8.49, 39.53], [-2.93, 8.23, 38.87], [-0.63, 6.34, 38.87], [-3.07, 5.51, 38.09], [-7.27, 6.67, 38.09], [-4.65, 7.6, 37.11], [-5.71, 4.59, 37.11], [-1.78, 7.29, 36.23], [-2.5, 9.69, 36.24], [-6.39, 7.0, 35.36], [-3.96, 5.19, 35.36], [-1.16, 11.49, 34.46], [-3.84, 7.89, 34.46], [-1.29, 8.78, 33.57], [-2.28, 5.81, 33.57], [-5.18, 6.1, 32.66], [-5.9, 8.49, 32.69], [-3.0, 8.2, 31.79], [-0.58, 6.39, 31.79], [-3.14, 5.49, 30.89], [-7.23, 6.7, 30.9], [-4.66, 7.62, 30.0], [-5.71, 4.59, 29.97], [-1.78, 7.3, 29.17], [-2.5, 9.68, 29.15], [-6.38, 7.02, 28.31], [-3.94, 5.2, 28.25], [-1.15, 11.54, 27.18], [-3.92, 7.91, 27.23], [-1.58, 8.68, 26.65], [-2.01, 5.9, 26.66], [-6.6, 10.89, 39.58], [2.32, 6.09, 39.53], [-4.36, 13.02, 38.87], [-2.06, 11.14, 38.87], [-4.51, 10.31, 38.09], [0.94, 4.27, 38.09], [3.57, 5.21, 37.11], [-7.14, 9.38, 37.11], [-3.21, 12.08, 36.23], [-9.29, 7.29, 36.24], [1.82, 4.6, 35.36], [-5.39, 9.98, 35.36], [-7.95, 9.09, 34.46], [-5.27, 12.69, 34.46], [-8.08, 6.39, 33.57], [-3.71, 10.6, 33.57], [-6.61, 10.89, 32.66], [2.32, 6.1, 32.69], [-4.43, 12.99, 31.79], [-2.01, 11.18, 31.79], [-4.56, 10.3, 30.9], [1.0, 4.31, 30.91], [3.54, 5.21, 29.99], [-7.12, 9.39, 29.99], [-3.22, 12.06, 29.12], [-9.29, 7.28, 29.14], [1.81, 4.56, 28.25], [-5.39, 9.99, 28.25], [-7.87, 9.14, 27.25], [-5.38, 12.69, 27.23], [-8.35, 6.43, 26.73], [-3.57, 10.79, 26.61]], "largest_force_eV_per_A": 0.046}, "notes_on_the_results": {"warnings": ["The joined cell has rearranged, moving an atom of Al in AgAlTe₂ by 1.8 Å, and another search could end elsewhere."]}, "run_times": ["structure search with the learned potential PET-MAD and D3 (168 atoms): 503 s on 16 vCPUs (AMD EPYC).", "r²SCAN+rVV10 potentials and edges of a bulk crystal in our DFT code (8 atoms): 5 s on 16 vCPUs (AMD EPYC).", "HSE06 band edges of a bulk crystal in our DFT code (8 atoms): 17 s on 16 vCPUs (AMD EPYC).", "r²SCAN+rVV10 relaxation of a slab in our DFT code, 5 runs (72 to 168 atoms): 74 to 1,464 s each on 16 vCPUs (AMD EPYC).", "r²SCAN+rVV10 single point of a slab in our DFT code, 2 runs (168 atoms): 452 to 549 s each on 60 vCPUs (Intel Xeon).", "r²SCAN+rVV10 single point of a slab in our DFT code, 3 runs (72 to 96 atoms): 118 to 234 s each on 16 vCPUs (AMD EPYC, Intel Xeon)."]}